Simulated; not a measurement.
{"formula": "Ti4BBi2", "space_group": "I4/m", "property": "magnetic ground state among collinear orders", "method": {"name": "r²SCAN", "program": "dft", "known_error": "On metals with no moment on V to Ni or in an f shell in our tests, it told rightly whether a magnet has a net moment or is an antiferromagnet in 4 of 7, gave moments to 7 of 18 that have no magnetic order, and made weak magnets' moments several times too large. Its competing phases and elements may have used any of our builds. Put on one zero, their energies agreed within 0.13 meV per atom in nine of ten, but about one magnetic run in fifty ended in another state."}, "notes": ["The moments are spins alone, and a site's is that within a sphere whose radius is about 0.4 of its atom's shortest bond.", "A label such as Ti1 counts that element's sites, in the structure's order.", "The values with spin–orbit coupling rest on a further run, with no atom moved and the spins started along c. All the others leave it out.", "r²SCAN can give a metal moments that are too large, or that the real one lacks, and can choose the wrong order."], "caution": "Some of these results are doubtful; see the notes after them.", "values": {"magnetic_order": "antiferromagnetic", "kind_of_order_is_decided_in_this_method": true, "net_moment_μB_per_formula_unit": 0.0, "site_moments_μB": {"Ti1": [0.55, -0.55, 0.25, -0.25], "Ti2": [0.12, -0.12]}, "with_spin_orbit": {"sizes_of_spin_moments_μB": {"Ti": {"from": 0.12, "to": 0.56}}}, "without_it_on_the_same_k_points": {"sizes_of_spin_moments_μB": {"Ti": {"from": 0.09, "to": 0.55}}}, "list_of_orders": [{"order": "spins opposed in half of the Ti1–Ti1 pairs at 2.78 Å, half at 4.70 Å and none at 5.42 Å", "energy_meV_per_magnetic_atom": -11.6}, {"order": "the ground state's order (spins opposed in half of the Ti1–Ti1 pairs at 2.78 Å, all at 4.70 Å and half at 5.42 Å)", "energy_meV_per_magnetic_atom": -11.2}, {"order": "spins opposed in half of the Ti1–Ti1 pairs at 2.78 Å, half at 4.70 Å and all at 5.42 Å", "energy_meV_per_magnetic_atom": -4.9}, {"order": "parallel spins", "energy_meV_per_magnetic_atom": 0}, {"order": "spins opposed in all of the Ti1–Ti1 pairs at 2.78 Å, none of the Ti1–Ti2 pairs at 3.58 Å, none of the Ti1–Ti1 pairs at 4.70 Å and all at 5.42 Å (0.2 μB on only half of the Ti)", "energy_meV_per_magnetic_atom": 14.0}]}, "structure": {"cell": {"a": 10.328, "c": 4.862}, "sites": [["Ti", "8h", 0.0691, 0.1753, 0], ["Ti", "8h", 0.3095, 0.4237, 0], ["B", "4e", 0, 0, 0.3128], ["Bi", "8h", 0.1427, 0.6427, 0]], "relaxed_in": "r²SCAN", "starting_structure": "a guess, made by putting other elements into another crystal's structure, and relaxing or resizing it with learned potentials"}, "ground_state": {"method": "r²SCAN", "program": "dft", "energy_above_hull_meV_per_atom": 0}, "notes_on_the_results": {"notes": ["By their coarse meshes of k-points, the list's energies can be several meV off.", "Learned potentials relaxed some other structures of this formula and put them higher, and DFT didn't calculate them, so one may still be lower.", "Spins are opposed in all of the Ti1–Ti1 pairs at 3.89 Å and in all at 4.72 Å. The spins form alternating (110) layers, 3.6 to 3.7 Å apart.", "This is the lowest state found from 12 collinear starts. The list's distances and energies, per magnetic atom, are from rougher runs with fewer k-points, on the structure relaxed from parallel spins. With the two compared states relaxed and with the full k-points, this state lies 18.8 meV per magnetic atom below parallel spins. The order that is lowest in the list has no final run to set against this one, so the pattern of the opposed spins is in doubt. The list leaves out further states, from −4.7 up. The atoms that count as magnetic here are 1/4 of the Ti."]}}